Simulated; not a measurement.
{"formula": "RaRuTeO6", "space_group": "P312", "property": "effective masses", "method": {"name": "r²SCAN without spin–orbit coupling or phonons, as the bare bands' conductivity masses, averaged over each edge's carriers at 300 K", "program": "The DFT code and BoltzTraP2 26.3.1", "known_error": "We have no test on magnets or on bands as narrow as its electrons', whose masses depend strongly on the functional, and whose real carriers often hop as small polarons."}, "notes": ["A carrier's mass is the harmonic mean over directions.", "The distance to the next band is the least at one k-point, among the states within 0.1 eV of the edge.", "Spin–orbit coupling on its heavy atoms can change the masses markedly.", "The moments are held in their order, which a real crystal may have lost at 300 K. Another order, even of nearly the same energy, can halve or double a heavy mass.", "Values are capped at 50 mₑ. A heavier mass is only rough, and the interpolation's noise can make it far too light.", "The remaining notes are on the crystal's structure and ground state.", "Nearly all the compounds of Ra from which the hull is built are copies of like elements' compounds, so a missing competing phase is likelier than usual.", "The magnetic orders were compared without spin–orbit coupling, which is strong on Ru, and can change which is lowest.", "r²SCAN can choose the wrong magnetic order, or give one to a crystal that really has none."], "caution": "Some of these results are doubtful; see the notes after them.", "structure": {"cell": {"a": 5.289, "c": 5.94}, "sites": [["Ra", "1a", 0, 0, 0], ["Ru", "1d", "1/3", "2/3", 0.5], ["Te", "1f", "2/3", "1/3", 0.5], ["O", "6l", 0.3936, 0.0064, 0.6866]], "relaxed_in": "r²SCAN", "starting_structure": "a guess, made by putting other elements into another crystal's structure, with its cell estimated from like compounds, by learned potentials and a fit to DFT's volumes"}, "values": {"electron_mass_mₑ": "over 50", "electron_masses_by_direction_mₑ": {"in the ab plane": "over 50", "along c": "over 50"}, "electron_density_of_states_mass_mₑ": 28, "effective_density_of_conduction_states_at_300_K_per_cm3": 3.6e+21, "distance_to_the_next_conduction_band_of_its_spin_eV": 0.0, "hole_mass_mₑ": 2.6, "hole_masses_by_direction_mₑ": {"in the ab plane": 1.7, "along c": "over 50"}, "hole_density_of_states_mass_mₑ": 5.1, "effective_density_of_valence_states_at_300_K_per_cm3": 2.9e+20, "distance_to_the_next_valence_band_of_its_spin_eV": 0.62}, "ground_state": {"method": "r²SCAN", "program": "dft", "energy_above_hull_meV_per_atom": 0, "magnetic_order": "antiferromagnetic"}, "notes_on_the_results": {"notes": ["Electrons: 59 mₑ in the ab plane and 4500 along c, with a harmonic mean of 88. Their density-of-states mass, with all bands and valleys, is 27.6 mₑ. At the edge's own wavevector, the next band of its spin lies 0.14 eV higher. Among the states within 0.1 eV of the edge, that vertical distance falls to zero.", "Holes: 1.72 mₑ in the ab plane and 14000 along c, with a harmonic mean of 2.58. Their density-of-states mass, with all bands and valleys, is 5.10 mₑ. At the edge's own wavevector, the next band of its spin lies 0.74 eV lower. Among the states within 0.1 eV of the edge, that vertical distance falls to about 0.62 eV.", "The gap of these bands, 0.75 eV, is well under HSE06's, 2.22, so their edges may be other states than the real ones, or have other shapes.", "The magnetic cell is twice as large as the crystal's primitive cell. That folds the bands, so the next band can be the same one, brought from another wavevector.", "The remaining notes are on the crystal's structure and ground state.", "Without a U, the gap in r²SCAN of a compound with moments on an open d shell can be several times too narrow."]}, "run_times": {"this_property": ["r²SCAN single point with band energies, 6 runs (18 atoms, 196 k-points, spin-polarised): from 18 s (bands at 1 k-point) to 3.8 min (bands at 320 k-points) on 16 vCPUs (Intel Xeon), summing to 10 min.", "BoltzTraP2, band interpolation and Boltzmann transport (18 atoms, 6 bands, 133 irreducible k-points): 5 s on 4 vCPUs (AMD EPYC).", "Together these used 2.7 vCPU-hours."]}}